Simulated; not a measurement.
{"film": "amorphous In–Ga oxide (In:Ga = 2:1)", "defect": "one F in place of an O", "method": "Plane-wave PAW DFT in our DFT code, at the one k-point (¼, ¼, ¼) and at the film's own fixed lattice. r²SCAN found the structures, with the middle of a smooth cutoff at 330 eV in the searches and then at 540 eV. HSE06, DD-PBE0 and HISS are single points at those structures, at 510 eV. DD-PBE0 has 1/ε∞ = 0.259 of exact exchange, by the film's calculated ε∞, and HISS is a double range-separated hybrid. An even number of electrons was relaxed without spin, and then tested for a lower magnetic state in r²SCAN, but not in the hybrids. \"HSE06, relaxed\" is no single point, but has each structure converged again in HSE06. At each charge DFT relaxed starting structures about the site. Where a first round of those gave a form of the wanted sort, with an even number of electrons, a learned potential proposed more. The lowest form of that sort was taken, which needn't be the lowest in the cell. Where hops were searched, it then settled, step by step, into any lower minimum that it reaches with its charge kept, either over less than 0.2 eV or, if that minimum is no hop away, by a way no higher than its lowest hop. The film wasn't annealed about it. At +1 it's the ion F⁻ at the chosen O's site, or within 2.5 Å of it. At −1, r²SCAN searched for a form that traps two further electrons on metals, of which one lies within 4.2 Å of that site or of the ion. Where there is none, or the level (+1/−1) lies over the conduction edge, it's a shallow donor as far as this search shows, and any such trap is at most metastable. Its starts had the ion at or beside its site, so that form and level are for an ion that has had no time to diffuse away. Parting into a neutral vacancy and a distant ion is often lower, and is estimated apart, where both were calculated. That adds the vacancy's formation energy to that of the added ion that is its cell's lowest in r²SCAN, with no interaction or barrier. Charge 0 wasn't searched, since all three traps of one electron that we tested gave it to the band in a larger cell. A hop moves the defect by over 1.5 Å, or changes which anions are bonded to each other. It keeps its charge all the way, and in r²SCAN has a barrier back of at least 0.15 eV. Ways on which the charge leaves for a band weren't aimed at, and don't count. A move of under 2.5 Å counts only if the ion both loses a metal and gains one. Changing places with an O was hardly searched. A hop may only cross the void that it's in, and leaving that can take several times as much, so the lowest doesn't show how mobile it is. Its hops were aimed at places between the film's atoms. Most leave its own site vacant, though an O may move in. Those by way of a second vacancy, which may be far lower, weren't searched. A hop's barrier is r²SCAN's highest saddle over the start, with no zero-point energy or correction for images. Where it has several, those within 0.1 eV of that one were tested too, and some lower ones, as where its prefactor is large. Its rate adds the waiting time over any of them that lengthens the wait by a quarter or more in some method. An untested one may still be the slowest. A rate is along that one way, and counts no time in any minimum but the start. A hop's end may fall further. A single hop may be undone, so these aren't the activation energies of diffusion. Rates are from harmonic transition-state theory with quantum modes and no thermal expansion, times Skodje and Truhlar's tunnelling factor for a parabolic barrier. A prefactor is one saddle's rate divided by exp(−barrier/kT), so it includes the zero-point energy, which the barrier leaves out. Every method's rate has r²SCAN's prefactor, in which any other mode within 15 cm⁻¹ of zero counts as 15. A hop is a site's lowest of its sort in r²SCAN, even where the defect would sooner ionise. A site has no value where none of that sort was converged, and may have none where its search suggests a lower one, so those that have one needn't be typical. Nor has it one in a method in which the hop is shallow, with a filled level at its start or a counted saddle over the conduction edge or within 0.3 eV of it. Of a site's hops that end with the same sort of bonds among anions, only the lowest counts, and none does where a lower way was left unjoined. Two sites that lead to one form and hop count once. Each quantity is over the sites that have it in all the methods shown, if there are at least four, and a method that lacks over a fifth of its sites isn't shown. Any groups are by the metals about the defect's anion at the start.", "film's_making": "The film is modelled by 8 cubic, periodic and stoichiometric cells of 180 atoms, with no surface and no hydrogen of their own. A learned potential cooled each from a melt, at 10 K/ps from 1,900 to 700 K, at no pressure. r²SCAN relaxed the cells to zero pressure, though a cube keeps a shear stress of about 1 GPa, and aged them: it put a vacancy (neutral, and +2) or a proton at each O, or a hydride beside each metal atom, relaxed, undid that and relaxed again, and kept any form that was over 0.04 eV lower with no O–O or metal–metal bond. A wider search can still find lower ones. A sputtered or ALD film isn't made so, and its structure may differ.", "known_errors": {"hops": "At 14 sites of seven such defects in two compositions, r²SCAN's search was repeated with about twice the starts and paths. Two, of F and Cl in an O's place, found lower starts and hadn't ended. Of the others' 14 lowest barriers, eight stayed within 0.05 eV, and six fell, by 3 to 23%, so a lower hop is often missed. Converged again in cells four times as large, in r²SCAN at the lower cutoff, 13 barriers moved by 0.06 eV (root mean square; 4% of their mean), and one of them by about 20%. Another, which moves 26 atoms, didn't converge there. At the same structures, 94 r²SCAN barriers, none of them O₂'s, differed in VASP by 0.05 eV (root mean square; 4% of their mean), and the oxide ion's by 9%. Against the RPA at the same structures, 131 barriers of F, Cl, N₂ and the oxide ion differed by 8% in r²SCAN, 4% in HSE06, 5% in DD-PBE0 and 14% in HISS (root mean squares, over their mean of 1.3 eV). These defects' prefactors weren't tested, and nor was the harmonic approximation."}, "lab_check": {"hops": "We know of no measured barrier or rate that is surely this defect's, so these values are unchecked."}, "density_g/cm³": 6.44, "sites": "16 in 8 cells, each an O that was chosen at random, apart from its cell's others", "sites_at_which_a_hop_was_found,_by_charge": {"+1": 16}, "the barrier of the lowest hop found at charge +1 (F moves to another place), in eV": {"sites": 13, "mean": {"r²SCAN": 1.43, "HSE06": 1.42, "DD-PBE0": 1.42, "HISS": 1.46, "HSE06, relaxed": 1.42}, "standard_deviation": {"r²SCAN": 0.72, "HSE06": 0.71, "DD-PBE0": 0.71, "HISS": 0.72, "HSE06, relaxed": 0.71}, "least": {"r²SCAN": 0.35, "HSE06": 0.36, "DD-PBE0": 0.37, "HISS": 0.43, "HSE06, relaxed": 0.36}, "most": {"r²SCAN": 2.61, "HSE06": 2.63, "DD-PBE0": 2.64, "HISS": 2.77, "HSE06, relaxed": 2.62}, "HSE06's_mean_by_the_metals": {"In2Ga": "1.94 at 5 sites", "InGa": "1.10 at 4 sites"}}, "log10 of the rate per second of the lowest hop found at charge +1 (F moves to another place), at 100 °C": {"sites": 13, "mean": {"r²SCAN": -6.1, "HSE06": -5.9, "DD-PBE0": -5.9, "HISS": -6.4, "HSE06, relaxed": -5.9}, "standard_deviation": {"r²SCAN": 10.1, "HSE06": 9.8, "DD-PBE0": 9.8, "HISS": 9.9, "HSE06, relaxed": 9.8}}, "log10 of the rate per second of the lowest hop found at charge +1 (F moves to another place), at 250 °C": {"sites": 13, "mean": {"r²SCAN": -0.5, "HSE06": -0.4, "DD-PBE0": -0.4, "HISS": -0.7, "HSE06, relaxed": -0.4}, "standard_deviation": {"r²SCAN": 7.2, "HSE06": 7.0, "DD-PBE0": 7.0, "HISS": 7.1, "HSE06, relaxed": 7.1}}, "log10 of the rate per second of the lowest hop found at charge +1 (F moves to another place), at 400 °C": {"sites": 13, "mean": {"r²SCAN": 2.6, "HSE06": 2.7, "DD-PBE0": 2.7, "HISS": 2.4, "HSE06, relaxed": 2.7}, "standard_deviation": {"r²SCAN": 5.7, "HSE06": 5.5, "DD-PBE0": 5.5, "HISS": 5.6, "HSE06, relaxed": 5.5}}}